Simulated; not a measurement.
{"formula": "GaPSe4", "space_group": "P2_1/c", "property": "infrared spectrum", "method": {"name": "r²SCAN+rVV10, from the harmonic vibrations at Γ and the Born charges, with the response to a field in r²SCAN", "program": "dft", "known_error": "In our tests of r²SCAN on 200 measured infrared and Raman lines of 41 crystals, half of the frequencies were within 1.6% and nine in ten within 7%, soft ones worst, but no intensity was compared with a measurement."}, "notes": ["By symmetry, the optical modes are 18Ag + 18Bg, seen in Raman spectra alone; and 17Au + 16Bu, seen in infrared spectra alone.", "Only a few kinds of bond are examined in naming a mode's motion, so it may also stretch others.", "The lines are at their harmonic, transverse frequencies. Stability away from Γ wasn't calculated. Intensities are areas, averaged over directions and for a mole of the formula as it's written. A relative one has the largest as 100, and is null where symmetry forbids the line. Brackets give the direction of the field that is absorbed. Only the main shares of the kinetic energy are given.", "The remaining notes are on the crystal's structure and ground state.", "The gap in r²SCAN+rVV10 is typically 20 to 30% too narrow, by our tests."], "values": {"infrared_active_lines": 33, "strongest_line_cm-1": 408, "its_intensity_km_per_mol": 186, "total_intensity_km_per_mol": 990, "highest_polar_longitudinal_frequency_cm-1": 475, "lines": [{"frequency_cm-1": 43, "symmetry": "Bg", "relative_intensity": null, "raman_active": true, "kinetic_energy": "Se 90%"}, {"frequency_cm-1": 46, "symmetry": "Ag", "relative_intensity": null, "raman_active": true, "kinetic_energy": "Se 83%"}, {"frequency_cm-1": 50, "symmetry": "Au (∥ b)", "relative_intensity": 0, "raman_active": false, "kinetic_energy": "Se 76%, Ga 21%"}, {"frequency_cm-1": 50, "symmetry": "Bu (⊥ b)", "relative_intensity": 2, "raman_active": false, "kinetic_energy": "Se 88%"}, {"frequency_cm-1": 52, "symmetry": "Ag", "relative_intensity": null, "raman_active": true, "kinetic_energy": "Se 64%, Ga 34%"}, {"frequency_cm-1": 53, "symmetry": "Bg", "relative_intensity": null, "raman_active": true, "kinetic_energy": "Se 90%"}, {"frequency_cm-1": 56, "symmetry": "Ag", "relative_intensity": null, "raman_active": true, "kinetic_energy": "Se 89%"}, {"frequency_cm-1": 57, "symmetry": "Bg", "relative_intensity": null, "raman_active": true, "kinetic_energy": "Se 70%, Ga 25%"}, {"frequency_cm-1": 59, "symmetry": "Au (∥ b)", "relative_intensity": 0, "raman_active": false, "kinetic_energy": "Se 89%"}, {"frequency_cm-1": 61, "symmetry": "Ag", "relative_intensity": null, "raman_active": true, "kinetic_energy": "Se 72%, Ga 21%"}, {"frequency_cm-1": 67, "symmetry": "Bu (⊥ b)", "relative_intensity": 0, "raman_active": false, "kinetic_energy": "Se 96%"}, {"frequency_cm-1": 69, "symmetry": "Au (∥ b)", "relative_intensity": 0, "raman_active": false, "kinetic_energy": "Se 87%"}, {"frequency_cm-1": 69, "symmetry": "Bg", "relative_intensity": null, "raman_active": true, "kinetic_energy": "Se 80%, Ga 16%"}, {"frequency_cm-1": 74, "symmetry": "Bu (⊥ b)", "relative_intensity": 1, "raman_active": false, "kinetic_energy": "Se 65%, Ga 34%"}, {"frequency_cm-1": 75, "symmetry": "Ag", "relative_intensity": null, "raman_active": true, "kinetic_energy": "Se 96%"}, {"frequency_cm-1": 75, "symmetry": "Bg", "relative_intensity": null, "raman_active": true, "kinetic_energy": "Se 83%"}, {"frequency_cm-1": 75, "symmetry": "Au (∥ b)", "relative_intensity": 1, "raman_active": false, "kinetic_energy": "Se 89%"}, {"frequency_cm-1": 75, "symmetry": "Ag", "relative_intensity": null, "raman_active": true, "kinetic_energy": "Se 74%, Ga 18%"}, {"frequency_cm-1": 86, "symmetry": "Ag", "relative_intensity": null, "raman_active": true, "kinetic_energy": "Se 95%"}, {"frequency_cm-1": 86, "symmetry": "Bu (⊥ b)", "relative_intensity": 7, "raman_active": false, "kinetic_energy": "Se 75%, Ga 24%"}, {"frequency_cm-1": 92, "symmetry": "Bg", "relative_intensity": null, "raman_active": true, "kinetic_energy": "Se 92%"}, {"frequency_cm-1": 99, "symmetry": "Bu (⊥ b)", "relative_intensity": 2, "raman_active": false, "kinetic_energy": "Se 99%"}, {"frequency_cm-1": 104, "symmetry": "Au (∥ b)", "relative_intensity": 0, "raman_active": false, "kinetic_energy": "Se 97%"}, {"frequency_cm-1": 106, "symmetry": "Bg", "relative_intensity": null, "raman_active": true, "kinetic_energy": "Se 60%, Ga 37%"}, {"frequency_cm-1": 112, "symmetry": "Au (∥ b)", "relative_intensity": 0, "raman_active": false, "kinetic_energy": "Se 58%, Ga 40%"}, {"frequency_cm-1": 119, "symmetry": "Bu (⊥ b)", "relative_intensity": 1, "raman_active": false, "kinetic_energy": "Se 89%"}, {"frequency_cm-1": 120, "symmetry": "Ag", "relative_intensity": null, "raman_active": true, "kinetic_energy": "Se 79%"}, {"frequency_cm-1": 121, "symmetry": "Au (∥ b)", "relative_intensity": 0, "raman_active": false, "kinetic_energy": "Se 78%"}, {"frequency_cm-1": 122, "symmetry": "Bg", "relative_intensity": null, "raman_active": true, "kinetic_energy": "Se 85%"}, {"frequency_cm-1": 130, "symmetry": "Ag", "relative_intensity": null, "raman_active": true, "kinetic_energy": "Se 77%, Ga 17%"}, {"frequency_cm-1": 132, "symmetry": "Au (∥ b)", "relative_intensity": 0, "raman_active": false, "kinetic_energy": "Se 81%"}, {"frequency_cm-1": 132, "symmetry": "Bg", "relative_intensity": null, "raman_active": true, "kinetic_energy": "Se 76%, Ga 17%"}, {"frequency_cm-1": 152, "symmetry": "Bu (⊥ b)", "relative_intensity": 0, "raman_active": false, "kinetic_energy": "Se 76%, Ga 17%"}, {"frequency_cm-1": 153, "symmetry": "Bg", "relative_intensity": null, "raman_active": true, "kinetic_energy": "Se 88%"}, {"frequency_cm-1": 153, "symmetry": "Au (∥ b)", "relative_intensity": 0, "raman_active": false, "kinetic_energy": "Se 82%"}, {"frequency_cm-1": 163, "symmetry": "Ag", "relative_intensity": null, "raman_active": true, "kinetic_energy": "Se 87%"}, {"frequency_cm-1": 165, "symmetry": "Bu (⊥ b)", "relative_intensity": 1, "raman_active": false, "kinetic_energy": "Se 83%"}, {"frequency_cm-1": 189, "symmetry": "Au (∥ b)", "relative_intensity": 0, "raman_active": false, "kinetic_energy": "Se 96%"}, {"frequency_cm-1": 192, "symmetry": "Bg", "relative_intensity": null, "raman_active": true, "kinetic_energy": "Se 97%"}, {"frequency_cm-1": 193, "symmetry": "Bu (⊥ b)", "relative_intensity": 2, "raman_active": false, "kinetic_energy": "Se 99%"}, {"frequency_cm-1": 204, "symmetry": "Ag", "relative_intensity": null, "raman_active": true, "kinetic_energy": "Se 93%"}, {"frequency_cm-1": 218, "symmetry": "Ag", "relative_intensity": null, "raman_active": true, "kinetic_energy": "Se 56%, Ga 42%"}, {"frequency_cm-1": 220, "symmetry": "Bu (⊥ b)", "relative_intensity": 31, "raman_active": false, "kinetic_energy": "Se 53%, Ga 45%"}, {"frequency_cm-1": 221, "symmetry": "Au (∥ b)", "relative_intensity": 8, "raman_active": false, "kinetic_energy": "Se 54%, Ga 43%"}, {"frequency_cm-1": 222, "symmetry": "Bg", "relative_intensity": null, "raman_active": true, "kinetic_energy": "Se 58%, Ga 40%"}, {"frequency_cm-1": 223, "symmetry": "Bg", "relative_intensity": null, "raman_active": true, "kinetic_energy": "Se 80%, Ga 20%"}, {"frequency_cm-1": 225, "symmetry": "Au (∥ b)", "relative_intensity": 8, "raman_active": false, "kinetic_energy": "Se 88%"}, {"frequency_cm-1": 227, "symmetry": "Ag", "relative_intensity": null, "raman_active": true, "kinetic_energy": "Se 93%"}, {"frequency_cm-1": 230, "symmetry": "Bu (⊥ b)", "relative_intensity": 4, "raman_active": false, "kinetic_energy": "Se 93%"}, {"frequency_cm-1": 239, "symmetry": "Ag", "relative_intensity": null, "raman_active": true, "kinetic_energy": "Ga 54%, Se 45%"}, {"frequency_cm-1": 240, "symmetry": "Bu (⊥ b)", "relative_intensity": 70, "raman_active": false, "kinetic_energy": "Ga 55%, Se 43%"}, {"frequency_cm-1": 249, "symmetry": "Au (∥ b)", "relative_intensity": 22, "raman_active": false, "kinetic_energy": "Se 52%, Ga 46%"}, {"frequency_cm-1": 257, "symmetry": "Bg", "relative_intensity": null, "raman_active": true, "kinetic_energy": "Se 53%, Ga 46%"}, {"frequency_cm-1": 262, "symmetry": "Ag", "relative_intensity": null, "raman_active": true, "kinetic_energy": "Se 49%, Ga 49%"}, {"frequency_cm-1": 263, "symmetry": "Bg", "relative_intensity": null, "raman_active": true, "kinetic_energy": "Ga 51%, Se 48%"}, {"frequency_cm-1": 274, "symmetry": "Au (∥ b)", "relative_intensity": 63, "raman_active": false, "kinetic_energy": "Ga 54%, Se 45%"}, {"frequency_cm-1": 280, "symmetry": "Bu (⊥ b)", "relative_intensity": 17, "raman_active": false, "kinetic_energy": "Ga 59%, Se 41%"}, {"frequency_cm-1": 397, "symmetry": "Ag", "relative_intensity": null, "raman_active": true, "kinetic_energy": "P 82%, Se 16%", "motion": "stretches P–Se"}, {"frequency_cm-1": 405, "symmetry": "Au (∥ b)", "relative_intensity": 45, "raman_active": false, "kinetic_energy": "P 81%, Se 18%", "motion": "stretches P–Se"}, {"frequency_cm-1": 408, "symmetry": "Bu (⊥ b)", "relative_intensity": 100, "raman_active": false, "kinetic_energy": "P 84%", "motion": "stretches P–Se"}, {"frequency_cm-1": 409, "symmetry": "Bg", "relative_intensity": null, "raman_active": true, "kinetic_energy": "P 82%, Se 17%", "motion": "stretches P–Se"}, {"frequency_cm-1": 424, "symmetry": "Ag", "relative_intensity": null, "raman_active": true, "kinetic_energy": "P 79%, Se 20%", "motion": "stretches P–Se"}, {"frequency_cm-1": 427, "symmetry": "Bg", "relative_intensity": null, "raman_active": true, "kinetic_energy": "P 78%, Se 20%", "motion": "stretches P–Se"}, {"frequency_cm-1": 429, "symmetry": "Au (∥ b)", "relative_intensity": 0, "raman_active": false, "kinetic_energy": "P 79%, Se 19%", "motion": "stretches P–Se"}, {"frequency_cm-1": 436, "symmetry": "Bu (⊥ b)", "relative_intensity": 15, "raman_active": false, "kinetic_energy": "P 78%, Se 20%", "motion": "stretches P–Se"}, {"frequency_cm-1": 446, "symmetry": "Au (∥ b)", "relative_intensity": 57, "raman_active": false, "kinetic_energy": "P 84%", "motion": "stretches P–Se"}, {"frequency_cm-1": 458, "symmetry": "Bg", "relative_intensity": null, "raman_active": true, "kinetic_energy": "P 82%", "motion": "stretches P–Se"}, {"frequency_cm-1": 459, "symmetry": "Ag", "relative_intensity": null, "raman_active": true, "kinetic_energy": "P 82%", "motion": "stretches P–Se"}, {"frequency_cm-1": 467, "symmetry": "Bu (⊥ b)", "relative_intensity": 72, "raman_active": false, "kinetic_energy": "P 85%", "motion": "stretches P–Se"}]}, "structure": {"cell": {"a": 8.128, "b": 8.202, "c": 12.417, "beta": 129.97}, "sites": [["Ga", "4e", 0.1252, 0.0335, 0.3793], ["P", "4e", 0.1438, 0.2438, 0.644], ["Se", "4e", 0.2126, 0.7317, 0.9899], ["Se", "4e", 0.2516, 0.2232, 0.0197], ["Se", "4e", 0.2572, 0.0184, 0.7731], ["Se", "4e", 0.2896, 0.0307, 0.2727]], "relaxed_in": "r²SCAN+rVV10", "starting_structure": "a guess, made by putting other elements into another crystal's structure, and relaxing or resizing it with learned potentials"}, "ground_state": {"method": "r²SCAN+rVV10", "program": "dft", "energy_above_hull_meV_per_atom": 0, "magnetic_order": "none"}, "notes_on_the_results": {"notes": ["The Born charges, as means over directions and each element's atoms, are 2.23 for Ga, 2.14 for P and −1.09 for Se. A line's dipole needn't follow from the mean Born charges, since their principal values run from 1.24 to 2.89 for Ga, from 0.84 to 2.82 for P and from −2.13 to −0.31 for Se."]}, "run_times": {"this_property": ["r²SCAN+rVV10 finite-difference Γ-point phonons with their ground state (24 atoms, 36 k-points): 16 min on 16 vCPUs (Intel Xeon).", "r²SCAN DFPT permittivity and Born charges with their ground state (24 atoms, 36 k-points, further k-points of its own for the field's response): 60 s on 16 vCPUs (AMD EPYC).", "Together these used 4.6 vCPU-hours."]}}